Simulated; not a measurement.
{"subject": "Segregation of W to the Σ9 (221)[1-10] symmetric tilt boundary of Cu (fcc)", "series": ["Guests at the Σ9 (221)[1-10] symmetric tilt boundary of Cu (fcc), in which the guest changes", "W at the grain boundaries of Cu (fcc), in which the boundary changes", "W at the Σ9 (221)[1-10] symmetric tilt boundary of fcc metals, in which the host changes"], "method": "Plane-wave PAW r²SCAN, at a cutoff of 450 eV, with no spin–orbit coupling, zero-point energy or entropy. The periodic cell has 160 sites and one guest for every 0.77 nm² of the boundary, 9.1 Å from its images. Its size is fixed, and its second boundary, whose atoms are held, is 12.2 Å away. The learned potential PET-MAD proposed forms at the boundary from 21 starts. r²SCAN relaxed 6 of those forms, mostly the likeliest to be lowest. The perfect crystal, in a cell of 108 sites, was searched likewise. The starts had the guest both on sites and in holes, and an atom that it replaces goes to the perfect crystal. A guest beside a vacancy wasn't tried, and a large one may lie lower there. Relaxations ran to 0.015 eV/Å, looser than the program's default, on 5 k-points with a Gaussian smearing of 0.25 eV. Each energy is a single point on 31 k-points, at a smearing of 0.15 eV, with a search for lower electronic states, extrapolated to no smearing. In those the program solves a few k-points and interpolates to the rest, which isn't its default, and the search's trials take a coarser mesh. The other cells' meshes are about as dense. The other methods are such single points on r²SCAN's lowest structures, scaled to their own volume of Cu: PBEsol (360 eV, lengths × 0.9964) and RPBE (360 eV, lengths × 1.0269). Neighbours are an element's atoms up to 1.25 times as far as its nearest. A segregation energy is a form's energy less that of the guest's lowest form in the perfect crystal, so a negative one means that the boundary binds it. Whether the guest would dissolve or precipitate isn't tested.", "known_errors": "In our tests on 14 cases in metals, twice the area moved the lowest segregation energy by 0.04 eV on average (6% of the mean size, and at most 0.20 eV), and the change in the work of separation by 0.05 eV on average (5% of the mean size, and at most 0.39 eV). Harder searches on other potentials found a form over 0.05 eV lower, in the bulk or at the boundary, in none of 40 random cases, and on the faces in 1 of 40.", "lab_check": "This sort missed its lab check, of segregation energies in metals. Differences between guests' enthalpies in one metal were off by 0.43 eV, or 139% of their measured size. The median of three of our higher-energy boundaries stood for a polycrystal. Ours is the lowest site's energy at 0 K, while a measurement is made hot, and averages over many sites.", "clean_boundary": {"method": "r²SCAN", "crystal": "fcc", "sigma": 9, "disorientation_deg": 38.94, "energy_J_m2": 0.876, "excess_volume_A": 0.25, "work_of_separation_J_m2": 2.66, "roomiest_hole_radius_A": 1.96, "roomiest_hole_radius_in_the_bulk_A": 1.79, "repeat_in_coincidence_cells": 1, "found_by": "A search of 1,177 trials on interatomic potentials, ranked by the learned PET-MAD, varied the grains' slide, the boundary's number of atoms and its repeat, at the crystal's composition. r²SCAN relaxed the lowest candidates, and this is the lowest of those that ended soundly, or the simplest that ties with it."}, "in_the_perfect_crystal": [{"form": "in place of Cu", "r²SCAN": {"site_without_the_guest": {"neighbours": "12 Cu at a mean 2.53 Å", "Voronoi_volume_A3": 11.4}, "guest_to_neighbours_A": {"Cu": [2.57, 2.57, 2.57, 2.57, 2.57, 2.57, 2.57, 2.57, 2.57, 2.57, 2.57, 2.57]}, "guest_Voronoi_volume_A3": 12.0, "largest_move_of_the_host_A": 0.04, "guest_Bader_charge_e": 0.57}}], "at_the_boundary": [{"form": "in place of Cu, 3.4 Å from the plane", "such_places_per_nm2": 10.43, "r²SCAN": {"site_without_the_guest": {"neighbours": "12 Cu at a mean 2.54 Å", "Voronoi_volume_A3": 11.5}, "guest_to_neighbours_A": {"Cu": [2.56, 2.56, 2.56, 2.56, 2.56, 2.57, 2.57, 2.58, 2.59, 2.6, 2.6, 2.61]}, "guest_Voronoi_volume_A3": 12.1, "largest_move_of_the_host_A": 0.12, "guest_Bader_charge_e": 0.59, "segregation_energy_eV": -0.18}}, {"form": "in place of Cu, 1.6 Å from the plane", "such_places_per_nm2": 10.43, "r²SCAN": {"site_without_the_guest": {"neighbours": "12 Cu at a mean 2.58 Å", "Voronoi_volume_A3": 12.1}, "guest_to_neighbours_A": {"Cu": [2.53, 2.53, 2.54, 2.54, 2.56, 2.56, 2.64, 2.64, 2.65, 2.65, 2.66, 2.89]}, "guest_Voronoi_volume_A3": 12.8, "largest_move_of_the_host_A": 0.12, "guest_Bader_charge_e": 0.59, "segregation_energy_eV": -0.13}}, {"form": "in place of Cu, 1.1 Å from the plane (the roomiest site)", "such_places_per_nm2": 10.43, "r²SCAN": {"site_without_the_guest": {"neighbours": "10 Cu at a mean 2.50 Å", "Voronoi_volume_A3": 12.4}, "guest_to_neighbours_A": {"Cu": [2.43, 2.52, 2.53, 2.57, 2.57, 2.66, 2.66, 2.69, 2.7, 2.73, 2.75]}, "guest_Voronoi_volume_A3": 13.3, "largest_move_of_the_host_A": 0.25, "guest_Bader_charge_e": 0.64, "segregation_energy_eV": -0.12}}, {"form": "in place of Cu, 2.9 Å from the plane (the tightest site)", "such_places_per_nm2": 10.43, "r²SCAN": {"site_without_the_guest": {"neighbours": "12 Cu at a mean 2.52 Å", "Voronoi_volume_A3": 11.3}, "guest_to_neighbours_A": {"Cu": [2.51, 2.56, 2.56, 2.56, 2.56, 2.57, 2.57, 2.57, 2.58, 2.58, 2.58, 2.59]}, "guest_Voronoi_volume_A3": 11.9, "largest_move_of_the_host_A": 0.1, "guest_Bader_charge_e": 0.6, "segregation_energy_eV": -0.11}}, {"form": "in place of Cu, 2.2 Å from the plane", "such_places_per_nm2": 10.43, "r²SCAN": {"site_without_the_guest": {"neighbours": "11 Cu at a mean 2.52 Å", "Voronoi_volume_A3": 12.0}, "guest_to_neighbours_A": {"Cu": [2.51, 2.52, 2.53, 2.53, 2.55, 2.55, 2.59, 2.59, 2.6, 2.6, 2.63]}, "guest_Voronoi_volume_A3": 12.6, "largest_move_of_the_host_A": 0.14, "guest_Bader_charge_e": 0.58, "segregation_energy_eV": -0.03}}, {"form": "in place of Cu, 0.5 Å from the plane", "such_places_per_nm2": 10.43, "r²SCAN": {"site_without_the_guest": {"neighbours": "10 Cu at a mean 2.47 Å", "Voronoi_volume_A3": 11.7}, "guest_to_neighbours_A": {"Cu": [2.43, 2.49, 2.49, 2.56, 2.56, 2.56, 2.57, 2.57, 2.57, 2.57]}, "guest_Voronoi_volume_A3": 12.8, "largest_move_of_the_host_A": 0.19, "guest_Bader_charge_e": 0.57, "segregation_energy_eV": 0.22}}], "lowest_form": {"segregation_energy_eV": {"r²SCAN": -0.18, "PBEsol": -0.19, "RPBE": -0.14}, "agreement": "The methods agree on the sign. In r²SCAN, PBEsol and RPBE the boundary binds the guest. They span 0.05 eV, or 26% of the largest."}, "cohesion": {"method": "The cell is parted at the weakest cut that was found for the clean boundary (others may be as weak) by 13 Å of vacuum, with a dipole correction, and relaxed. The change in the work of separation is the guest's energy on the faces less that in its lowest form at the boundary (Rice and Wang's measure), so a positive one strengthens it and a negative one embrittles it. This is ideal brittle parting, with no plasticity, and it matters only as far as the guest gathers there. r²SCAN relaxed 3 of the potential's forms on the faces.", "lab_check": "This sort passed its lab check, of the sign of a guest's effect on cohesion in metals. Most of those measurements are loose, and the size of the change is unchecked.", "with_the_guest_in_its_lowest_form_on_or_just_under_either_face": {"form": "in place of Cu, 2.1 Å beneath the outermost plane of a face", "r²SCAN": {"site_without_the_guest": {"neighbours": "12 Cu at a mean 2.52 Å", "Voronoi_volume_A3": 11.4}, "guest_to_neighbours_A": {"Cu": [2.45, 2.54, 2.54, 2.57, 2.57, 2.58, 2.58, 2.6, 2.6, 2.61, 2.61, 2.64]}, "guest_Voronoi_volume_A3": 12.0, "largest_move_of_the_host_A": 0.18, "guest_Bader_charge_e": 0.63, "change_in_work_function_eV": -0.14, "segregation_energy_eV": -0.2}, "change_in_work_of_separation_eV_per_guest": {"r²SCAN": -0.02, "PBEsol": 0.0, "RPBE": -0.02}, "at_this_coverage": {"r²SCAN": {"J_m2": 0.0, "percent_of_the_clean_work": -0.2}}, "agreement": "In r²SCAN, PBEsol and RPBE the value is within 0.05 eV of zero."}, "with_the_guest_left_where_that_cut_finds_it": "That cut misses the guest, which stays 2.7 Å under a face."}, "structure": {"about": "The lowest form at the boundary, relaxed in r²SCAN, in Å, from the guest outwards. The boundary is normal to z.", "cell": [[5.057, 7.585, 0.0], [-5.057, 7.585, 0.0], [0.0, 0.0, 24.346]], "atoms": "W 0.00 0.00 0.00; Cu 0.01 0.95 2.38; Cu 1.29 -2.11 -0.67; Cu -2.56 0.00 -0.06; Cu -1.29 -2.11 -0.67; Cu 2.56 0.00 -0.05; Cu -1.28 2.17 0.48; Cu 1.28 2.17 0.49; Cu -1.27 -1.30 1.84; Cu 1.28 -1.30 1.84; Cu 1.27 1.28 -1.87; Cu 0.00 -0.84 -2.46; Cu -1.27 1.29 -1.88; Cu 0.00 -3.32 1.10; Cu -2.52 0.91 2.27; Cu 2.54 0.91 2.28; Cu 2.53 -0.83 -2.45; Cu -2.54 -0.83 -2.45; Cu 0.00 3.41 -1.29; Cu 0.00 -0.84 3.91; Cu -1.27 2.98 2.79; Cu 1.29 2.99 2.79; Cu -2.52 -3.31 1.11; Cu 2.53 -3.31 1.11; Cu 0.00 -4.18 -1.31; Cu -3.79 -1.27 1.79; Cu 3.80 -1.27 1.79; Cu 0.00 4.27 1.12; Cu 3.80 1.28 -1.88; Cu 2.52 3.40 -1.31; Cu 1.26 -2.92 -3.09; Cu -3.80 1.28 -1.87; Cu -2.53 3.40 -1.31; Cu 1.25 0.44 -4.23; Cu -1.28 -2.92 -3.09; Cu -1.28 0.44 -4.23; Cu -0.01 2.57 -3.66; Cu 2.54 -0.81 3.90; Cu -2.54 -0.81 3.90; Cu 2.53 2.57 -3.67; Cu -0.02 -1.65 -4.87; Cu -2.54 2.57 -3.67; Cu 1.27 -2.88 4.38; Cu -1.28 -2.88 4.38; Cu 0.00 2.54 4.88; Cu -1.25 -4.63 2.78; Cu 1.27 -4.63 2.78; Cu 1.26 -5.43 0.46; Cu -1.25 -5.43 0.46; Cu -1.25 5.49 -0.66; Cu 1.26 5.49 -0.67; Cu 3.78 0.43 -4.23; Cu -3.80 0.44 -4.23; Cu 2.51 -1.65 -4.86; Cu 1.26 0.49 5.56; Cu -1.26 0.49 5.56; Cu -2.54 -1.65 -4.86; Cu 1.26 4.67 -3.08; Cu -1.27 4.67 -3.08; Cu -2.53 2.54 4.89; Cu 2.53 2.53 4.89; Cu -0.01 -5.02 -3.67; Cu -0.02 1.71 -5.99; Cu 0.00 -1.64 6.20; Cu 1.26 4.72 4.38; Cu -1.26 4.72 4.38; Cu 2.51 1.71 -5.99; Cu -2.55 1.71 -5.99; Cu 1.24 -3.74 -5.47; Cu 3.79 0.49 5.56; Cu -1.28 -3.74 -5.47; Cu -3.80 0.49 5.56; Cu 1.24 -0.41 -6.63; Cu -1.29 -0.41 -6.63; Cu 1.25 3.84 -5.47; Cu -1.28 3.84 -5.47; Cu 2.52 -1.63 6.20; Cu -2.53 -1.64 6.20; Cu 0.00 -5.04 4.89; Cu 0.01 -6.68 2.27; Cu 0.00 6.76 -2.45; Cu -0.01 1.73 7.33; Cu 0.00 -7.58 -0.06; Cu 3.77 -0.41 -6.63; Cu -3.81 -0.41 -6.63; Cu -0.02 5.93 -4.86; Cu -0.03 -2.46 -7.29; Cu 1.26 -3.77 6.72; Cu -1.27 -3.77 6.72; Cu 0.00 6.78 3.88; Cu 1.26 3.82 6.72; Cu -1.27 3.82 6.72; Cu 2.52 1.73 7.33; Cu -2.53 1.73 7.33; Cu 1.25 -0.37 7.96; Cu -1.27 -0.37 7.96; Cu 2.50 -2.46 -7.29; Cu -2.55 -2.46 -7.29; Cu -0.03 0.91 -8.30; Cu -0.02 -5.88 -5.99; Cu 1.24 2.95 -7.80; Cu -1.29 2.95 -7.80; Cu 0.00 5.95 6.20; Cu 2.50 0.91 -8.30; Cu -2.55 0.91 -8.30; Cu 3.78 -0.37 7.95; Cu -3.80 -0.37 7.95; Cu -0.01 -2.50 8.52; Cu -0.03 5.13 -7.29; Cu 1.24 -4.63 -7.80; Cu -1.29 -4.63 -7.80; Cu 2.52 -2.50 8.52; Cu -2.54 -2.49 8.52; Cu -0.01 -5.86 7.33; Cu 1.25 2.98 9.11; Cu -1.28 2.98 9.11; Cu -0.01 0.89 9.73; Cu 1.24 -2.89 -9.39; Cu -1.29 -2.89 -9.39; Cu -0.01 5.09 8.52; Cu -0.03 -0.84 -9.90; Cu 2.51 0.89 9.73; Cu -2.54 0.89 9.73; Cu 2.50 -0.84 -9.90; Cu -2.55 -0.84 -9.90; Cu 1.25 -4.60 9.11; Cu -1.28 -4.60 9.11; Cu 1.25 -1.22 10.31; Cu -1.28 -1.22 10.31; Cu 1.24 1.33 -10.41; Cu -1.29 1.33 -10.41; Cu 1.24 4.70 -9.39; Cu -1.29 4.70 -9.39; Cu -0.03 -6.68 -8.30; Cu 3.78 -1.22 10.31; Cu -3.81 -1.21 10.31; Cu 3.77 1.33 -10.41; Cu -3.82 1.33 -10.41; Cu -0.02 -3.34 10.88; Cu -0.02 3.39 -11.06; Cu 2.51 -3.34 10.88; Cu -2.54 -3.34 10.88; Cu -0.02 4.24 10.88; Cu 1.25 2.15 11.51; Cu -1.28 2.15 11.51; Cu -0.01 -6.69 9.73; Cu -0.02 -4.20 -11.06; Cu 2.50 3.39 -11.06; Cu -2.55 3.39 -11.06; Cu 1.24 -2.08 -11.71; Cu -1.28 -2.08 -11.71; Cu -0.03 6.75 -9.90; Cu -0.02 0.06 12.11; Cu 2.51 0.06 12.12; Cu -2.55 0.06 12.12; Cu 1.25 -5.44 11.51; Cu -1.28 -5.44 11.51; Cu 1.24 5.51 -11.71; Cu -1.29 5.51 -11.71; Cu -0.02 -7.53 12.11"}, "run_times": ["relaxations with the learned potential PET-MAD, which propose the guest's sites, 3 runs (108 to 160 atoms): 102 to 294 s each on 16 vCPUs (AMD EPYC, Intel Xeon).", "r²SCAN relaxation, 5 runs (108 to 160 atoms): 95 to 440 s each on 8 vCPUs (AMD EPYC).", "r²SCAN single point, with a search for lower electronic states, in the DFT code (108 atoms): 354 s on 16 vCPUs (AMD EPYC).", "r²SCAN single point, with a search for lower electronic states, in the DFT code, 10 runs (108 to 160 atoms): 29 to 70 s each on one H200.", "PBEsol stresses of the perfect crystal, for its lattice, in the DFT code (1 atoms): 4 s on 16 vCPUs (AMD EPYC).", "PBEsol single point, with a search for lower electronic states, in the DFT code, 2 runs (108 atoms): 319 to 546 s each on 8 vCPUs (AMD EPYC, Intel Xeon).", "RPBE stresses of the perfect crystal, for its lattice, in the DFT code (1 atoms): 5 s on 16 vCPUs (AMD EPYC).", "RPBE single point, with a search for lower electronic states, in the DFT code, 2 runs (108 atoms): 466 to 915 s each on 8 vCPUs (AMD EPYC).", "r²SCAN relaxation, 10 runs (160 atoms): 13 to 23 s each on one H200.", "r²SCAN relaxation, 2 runs (160 atoms): 12 to 24 s each on one H100.", "PBEsol single point, with a search for lower electronic states, in the DFT code (160 atoms): 33 s on one H100.", "PBEsol single point, with a search for lower electronic states, in the DFT code, 4 runs (160 atoms): 25 to 41 s each on one H200.", "RPBE single point, with a search for lower electronic states, in the DFT code, 2 runs (160 atoms): 30 to 41 s each on one H100.", "RPBE single point, with a search for lower electronic states, in the DFT code, 3 runs (160 atoms): 28 to 62 s each on one H200.", "r²SCAN single point, with a search for lower electronic states, in the DFT code (160 atoms): 66 s on one H100."]}